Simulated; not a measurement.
{"formula": "Ti2PtP2", "space_group": "P6_3/mmc", "property": "plasma frequency and Fermi velocity", "method": {"name": "r²SCAN", "program": "The DFT code and BoltzTraP2 26.3.1", "known_error": "In our tests on 28 metals, its plasma frequencies missed the measured ones by 13% in the median and were mostly too high, most of all in the magnets Fe and FeSn, at 1.7 and 2.6 times the measured."}, "notes": ["BoltzTraP2 interpolated the bands from 132 irreducible k-points. The sums over the Fermi surface are at 300 K, without spin–orbit coupling. The plasma frequency is Drude's, unscreened. All electrons are taken to have one mean free path λ, which isn't calculated. Correlations that make electrons heavier are left out."], "structure": {"cell": {"a": 3.84, "c": 12.339}, "sites": [["Ti", "4f", "1/3", "2/3", 0.5989], ["Pt", "2b", 0, 0, 0.25], ["P", "2a", 0, 0, 0], ["P", "2c", "1/3", "2/3", 0.25]], "relaxed_in": "r²SCAN", "starting_structure": "a guess, made by putting other elements into a known structure and scaling its cell"}, "values": {"plasma_frequency_eV": 2.45, "rms_fermi_velocity_1e5_m_per_s": 3.05, "resistivity_times_mean_free_path_1e-16_ohm_m2": 28.1, "lowest_plasma_frequency_eV": 2.42, "highest_plasma_frequency_eV": 2.51, "resistivity_times_mean_free_path_along_best_axis_1e-16_ohm_m2": 27.0, "resistivity_times_mean_free_path_along_worst_axis_1e-16_ohm_m2": 28.7}, "ground_state": {"method": "r²SCAN", "program": "dft", "energy_above_hull_meV_per_atom": 187, "magnetic_order": "none"}, "notes_on_the_results": {"notes": ["The plasma frequency is 2.42 eV in the ab plane and 2.51 along c, with a root mean square of 2.45. On their own k-mesh, these sums have 0.39 states per eV and atom at the Fermi level.", "The resistivity times λ is 28.7 × 10⁻¹⁶ Ω m² in the ab plane and 27.0 along c, with a harmonic mean of 28.1."]}, "run_times": {"this_property": ["r²SCAN single point with band energies (10 atoms, 400 k-points, bands at 57 k-points): 15 s on 4 vCPUs (AMD EPYC).", "r²SCAN single point with band energies, 2 runs (10 atoms, 400 k-points): 9 s (bands at 132 k-points) and 14 s (bands at 320 k-points) on 16 vCPUs (AMD EPYC).", "BoltzTraP2, band interpolation and Boltzmann transport, 2 runs (10 atoms, 11 bands): 3 s (57 irreducible k-points) and 3 s (132 irreducible k-points) on 4 vCPUs (AMD EPYC).", "Together these used 7.5 vCPU-minutes."]}}